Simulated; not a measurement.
{"series": "Single impacts of Ar on graphite(0001), at 60° from the normal, aimed at point 3 of an evenly scattered sequence", "what_changes": "the impact's energy", "about": "These values are gathered from the members' own records, and the series may have further members that aren't given here. A pair of members is compared in the methods that have both. The methods disagree on it if two put it in opposite orders, each by more than any stated margin, and it's otherwise too close to tell if one is within that margin. Signs are counted likewise. A percentage is null where the mean size is within the margin. Agreement between methods doesn't show that they're right.", "quantities": [{"quantity": "the share of its energy that the projectile takes away, in %", "methods_and_checks": ["Each value is from one trajectory of a neutral atom into a slab at rest, by Born–Oppenheimer dynamics in VASP in the functional that is named. In r²SCAN this method passed our check against measured scattering and trapping of noble gases on graphite, which doesn't test damage or sputtering. The periodic cells are small, which can change what leaves and the damage. Such cells were tested against much larger ones with Ar, on a learned potential. Where either cell lost an atom off its top, both lost as many in about 70%. The counts of broken bonds differed by 28% of their mean. Bonds are judged by distance."], "members": [{"member": "5 eV", "note": "In r²SCAN: The Ar is reflected, and keeps 3.82 eV (76.3% of its energy). Nothing else leaves within 239 fs. No bond is left broken or new. Its own record lists a doubt.", "r²SCAN": 76.3}, {"member": "14 eV", "note": "In r²SCAN: The Ar is reflected, and keeps 9.61 eV (68.7% of its energy). Nothing else leaves within 191 fs. No bond is left broken or new. Its own record lists a doubt.", "r²SCAN": 68.7}]}, {"quantity": "the projectile's greatest depth beneath the host's highest atom, in Å", "methods_and_checks": ["Each value is from one trajectory of a neutral atom into a slab at rest, by Born–Oppenheimer dynamics in VASP in the functional that is named. In r²SCAN this method passed our check against measured scattering and trapping of noble gases on graphite, which doesn't test damage or sputtering."], "members": [{"member": "5 eV", "note": "Its own record lists a doubt.", "r²SCAN": -2.26}, {"member": "14 eV", "note": "Its own record lists a doubt.", "r²SCAN": -1.9}]}, {"quantity": "the greatest kinetic energy of any of the slab's atoms, in eV", "methods_and_checks": ["Each value is from one trajectory of a neutral atom into a slab at rest, by Born–Oppenheimer dynamics in VASP in the functional that is named. In r²SCAN this method passed our check against measured scattering and trapping of noble gases on graphite, which doesn't test damage or sputtering."], "members": [{"member": "5 eV", "note": "Its own record lists a doubt.", "r²SCAN": 0.21}, {"member": "14 eV", "note": "Its own record lists a doubt.", "r²SCAN": 0.75}]}, {"quantity": "the potential energy at the step with the greatest force on the projectile, in eV", "methods_and_checks": ["Single points in VASP on structures from one r²SCAN trajectory for each member, counted from the slab at rest and the projectile far away. All the methods share those structures, and what an impact leaves is partly chance, so their agreement doesn't make a jump between members a trend. No such energy has been checked against a measurement."], "members": [{"member": "5 eV", "note": "Its own record lists a doubt.", "r²SCAN": 0.85, "r²SCAN+rVV10": 0.76, "PBEsol": 0.8, "RPBE": 1.04}, {"member": "14 eV", "note": "Its own record lists a doubt.", "r²SCAN": 2.98, "r²SCAN+rVV10": 2.84, "PBEsol": 2.71, "RPBE": 3.25}], "agreement": {"margin": 0.2, "all methods": {"on_each_member's_sign": {"agree": 2, "disagree": 0}, "on_each_pair's_order": {"agree": 1, "disagree": 0}}, "r²SCAN+rVV10 against r²SCAN": {"on_each_member's_sign": {"agree": 2, "disagree": 0}, "on_each_pair's_order": {"agree": 1, "disagree": 0}, "mean_difference": -0.115, "mean_absolute_difference_as_percent_of_the_mean_size": 6.0, "mean_absolute_difference_in_changes_between_members_as_percent_of_their_mean_size": 2.3}, "PBEsol against r²SCAN": {"on_each_member's_sign": {"agree": 2, "disagree": 0}, "on_each_pair's_order": {"agree": 1, "disagree": 0}, "mean_difference": -0.16, "mean_absolute_difference_as_percent_of_the_mean_size": 8.4, "mean_absolute_difference_in_changes_between_members_as_percent_of_their_mean_size": 10.3}, "RPBE against r²SCAN": {"on_each_member's_sign": {"agree": 2, "disagree": 0}, "on_each_pair's_order": {"agree": 1, "disagree": 0}, "mean_difference": 0.23, "mean_absolute_difference_as_percent_of_the_mean_size": 12.0, "mean_absolute_difference_in_changes_between_members_as_percent_of_their_mean_size": 3.8}}}]}